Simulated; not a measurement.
{"material": "P4₂/mnm TiO₂(100) on Pca2₁ Bi₂MoO₆(110)", "family": "junctions of semiconductors and insulators", "design": {"substrate": "Bi2MoO6", "film": "TiO2", "fit": 1}, "method": "One abrupt interface between two stoichiometric slabs in vacuum, at 0 K, with the film strained to the substrate. Indices are on the axes of each space group's standard setting. Each crystal was relaxed beforehand in r²SCAN+rVV10 in VASP. The learned potential PET-MAD ranked its faces and endings, and with D3 chose the arrangement, and but for magnetic metals and some other magnets set the film's thinning and inner displacements and each slab's far face, which DFT holds as they are. r²SCAN+rVV10 in our DFT code (PAW, 480 eV, dipole correction) relaxed up to 6 Å on each side of the interface, and the same atoms of each slab alone, for up to three pairs of endings. The values are those of the pair with the highest work of separation less the cost of its two cuts, which is the potential's less what the bare slabs gain in DFT. Band edges are those of the unstrained bulk crystals in HSE06, plus any spin–orbit shift from r²SCAN in VASP, lined up by the atoms' potentials in each slab's middle, and followed to the interface along any field there.", "check_against_measurements": {"summary": "The valence offsets were compared with published measurements on 103 pairs, whatever face was measured, and the conduction offsets on 40, many of them derived from measured gaps. They were 0.91 and 0.93 eV off (root mean square). Half of the valence offsets were within 0.38 eV, but 19 missed by over 1 eV, and the worst by 3.9 eV. Sorted afterwards, those with a face that is said to be made neutral by a partly filled plane, or with a warning of a field, did no better than predicting no change, and those with a gap of over 6 eV were about 1.2 eV off. The work and the dipole are unchecked. About a fifth of the library was added after this comparison: most of its magnets, ordered alloys and semimetals, every crystal of over 24 atoms, and those with Pr, Nd or a noble gas.", "properties": {"valence offset": {"bar": "missed, with a mean error in a change of 0.92 eV, against a bar of 0.35 and 1.76 for predicting no change", "least_change_taken_as_resolved": "0.95 eV"}, "conduction offset": {"bar": "missed, with a mean error in a change of 0.70 eV, against a bar of 0.35 and 1.42 for predicting no change", "least_change_taken_as_resolved": "0.95 eV"}}}, "warnings": ["Only those faces of Bi₂MoO₆ that have small cells were tried, so it may have one of lower energy.", "Nothing tests how far the two crystals would react in time, or whether this interface could be grown. Other faces, endings or oxygen contents can give very different values."], "caution": "Some of these results are doubtful; see the notes after them.", "substrate": {"formula": "Bi2MoO6", "space_group": "Pca2_1", "lattice_lengths_A": [5.474, 16.184, 5.473], "face": "(110)", "cells_in_the_ending": 1, "outer_planes_before_relaxing": "O₂, Bi₂O at 0.7 Å, Mo₂O₅ at 1.6 Å, O at 1.9 Å (the cut goes through a plane of Bi₂O₃, and leaves it partly filled, with O₂)", "on_the_relaxed_bare_face": "each element's outermost atom lies at a depth of 0.0 Å for O, 0.6 Å for Bi and 1.3 Å for Mo", "hse06_gap_eV": 3.05, "r2scan_rvv10_gap_without_spin_orbit_coupling_eV": 2.25, "spin_orbit_coupling_included": true, "bare_ionisation_energy_eV": 6.94, "bare_electron_affinity_eV": 3.9}, "film": {"formula": "TiO2", "space_group": "P4_2/mnm", "lattice_lengths_A": [4.587, 4.587, 2.957], "face": "(100)", "cells_in_the_ending": 1, "outer_planes_before_relaxing": "O, Ti at 0.9 Å, O at 1.8 Å, O at 2.3 Å", "on_the_relaxed_bare_face": "each element's outermost atom lies at a depth of 0.0 Å for O and 1.0 Å for Ti", "note": "The lattice lengths are the unstrained crystal's, and the bare levels the strained film's.", "hse06_gap_eV": 3.37, "r2scan_rvv10_gap_without_spin_orbit_coupling_eV": 2.21, "spin_orbit_coupling_included": false, "bare_ionisation_energy_eV": 8.44, "bare_electron_affinity_eV": 5.07}, "fit": "7 cells of TiO₂(100) on 1 of Bi₂MoO₆(110), with [01-1] along [001], in 93.5 Å² and 312 atoms; the film is strained by +0.6% and −2.1% in the plane and +0.7% along its normal", "values": {"valence_offset_eV": -0.31, "conduction_offset_eV": 0.02, "work_of_separation_J_per_m2": 0.69, "shortest_distance_across_A": 1.79, "interface_dipole_eV": 1.18, "alignment": "between types I and II, as the two conduction edges are nearly level"}, "standard_errors": {}, "definitions": {"valence_offset_eV": "The film's valence edge less the substrate's.", "conduction_offset_eV": "The film's conduction edge less the substrate's.", "work_of_separation_J_per_m2": "The energy to part the interface into two relaxed slabs, with the film still strained.", "shortest_distance_across_A": "The shortest distance between an atom of the substrate and one of the film.", "interface_dipole_eV": "How far joining raises the film's levels against the substrate's, from where a common vacuum level puts them."}, "search": ["the learned potential PET-MAD, with D3's dispersion, relaxed 64 placings of 2 pairs of endings, and has a work of separation of 0.75 J/m² for this one", "Bi₂MoO₆ ends, before relaxing and in one cell of its face, in O₂, Bi₂O at 0.7 Å, Mo₂O₅ at 1.6 Å, O at 1.9 Å (the cut goes through a plane of Bi₂O₃, and leaves it partly filled, with O₂)", "TiO₂ ends, before relaxing and in one cell of its face, in O, Ti at 0.9 Å, O at 1.8 Å, O at 2.3 Å"], "other_endings": ["in the same DFT with Bi₂MoO₆ ending in Bi₂O₃, O₃ at 0.9 Å, Mo₂O₃ at 1.1 Å, Bi₂O₂ at 2.0 Å, which ranks 0.17 J/m² behind: valence offset −1.05 eV, conduction offset −0.72 eV, dipole +0.28 eV and work of separation 0.51 J/m², with a bare ionisation energy of 7.10 eV for Bi₂MoO₆ and Ti–O nearest across (its joined cell's furthest atom, of O, moved 1.59 Å; less sure, for a rearranged joined cell)"], "bonding": "shortest distance across 1.79 Å (Ti–O, the film's atom first); contacts within 1.17 times their covalent radii and 0.7 Å of both atoms' shortest: Ti–O 2.1 per nm² at 1.79–1.84 Å, O–Mo 2.1 per nm² at 2.31–2.43 Å, O–Bi 2.1 per nm² at 2.36–2.45 Å", "structure": {"cell_A": [[5.473, 0.0, 0.0], [0.0, 17.085, 0.0], [0.0, 0.0, 53.76]], "symbols": "O O Bi O Bi O O Mo Mo O O O O Bi O O Bi O O Bi O O Bi O O O O Mo Mo O O Bi O Bi O O O O Bi O Bi O O Mo Mo O O O O Bi O O Bi O O Bi O O Bi O O O O Mo Mo O O Bi O Bi O O O O Bi O Bi O O Mo Mo O O O O Bi O O Bi O O Bi O O Bi O O O O Mo Mo O O Bi O Bi O O O O Bi O Bi O O Mo Mo O O O O Bi O O Bi O O Bi O O Bi O O O O Mo Mo O O Bi O Bi O O O Ti O O Ti O O Ti O O Ti O O Ti O O Ti O O Ti O O Ti O O Ti O O Ti O O Ti O O Ti O O Ti O O Ti O O Ti O O Ti O O Ti O O Ti O O Ti O O Ti O O Ti O O Ti O O Ti O O Ti O O Ti O O Ti O O Ti O O Ti O O Ti O O Ti O O Ti O O Ti O O Ti O O Ti O O Ti O O Ti O O Ti O O Ti O O Ti O O Ti O O Ti O O Ti O O Ti O O Ti O O Ti O O Ti O O Ti O O Ti O O Ti O O Ti O O Ti O O Ti O O Ti O O Ti O O Ti O O Ti O", "substrate_atoms": 144, "positions_from_the_learned_potential_A": [[1.33, 10.66, 7.07], [1.81, 2.87, 6.8], [0.34, 16.86, 7.4], [4.07, 1.4, 7.3], [0.07, 8.24, 7.6], [3.45, 9.21, 8.13], [1.48, 6.68, 8.26], [2.73, 2.27, 8.09], [2.61, 10.86, 8.22], [4.45, 15.6, 8.37], [4.33, 6.66, 8.36], [1.59, 15.3, 8.31], [3.53, 12.23, 7.71], [0.14, 13.78, 9.04], [1.45, 1.08, 8.83], [3.13, 3.73, 9.04], [0.15, 5.05, 9.14], [1.66, 11.3, 9.72], [4.09, 1.37, 9.92], [2.82, 7.37, 9.78], [0.62, 8.84, 9.58], [4.31, 10.91, 9.98], [2.83, 15.92, 10.02], [0.54, 16.68, 10.74], [4.31, 14.23, 10.75], [1.57, 5.71, 10.77], [1.56, 14.16, 10.79], [0.05, 1.35, 10.92], [0.13, 10.17, 10.86], [4.32, 5.65, 10.86], [0.66, 3.07, 10.76], [2.77, 4.1, 11.61], [0.56, 11.59, 11.93], [2.79, 12.57, 11.83], [2.0, 9.34, 11.85], [2.05, 1.32, 12.01], [4.75, 9.19, 12.08], [4.79, 1.29, 12.53], [0.08, 15.03, 12.46], [3.34, 16.05, 12.59], [0.02, 6.43, 12.66], [3.25, 7.32, 13.23], [1.55, 4.82, 13.39], [2.84, 0.56, 13.39], [2.84, 9.12, 13.4], [4.35, 13.41, 13.41], [4.28, 4.79, 13.48], [1.61, 13.38, 13.49], [3.34, 10.88, 13.73], [0.08, 11.76, 14.24], [1.47, 17.04, 14.33], [3.25, 2.09, 14.36], [0.02, 3.15, 14.44], [1.47, 9.03, 14.51], [4.2, 16.82, 14.97], [2.75, 5.62, 15.04], [0.51, 6.68, 15.12], [4.2, 8.82, 15.15], [2.81, 14.09, 15.23], [0.6, 14.98, 15.75], [4.35, 12.48, 15.99], [1.55, 3.98, 15.99], [1.61, 12.45, 16.06], [0.1, 16.74, 16.08], [0.1, 8.21, 16.08], [4.28, 3.95, 16.09], [0.51, 1.45, 16.24], [2.75, 2.34, 16.82], [0.6, 9.81, 16.89], [2.81, 10.82, 17.02], [2.03, 7.6, 17.02], [2.03, 16.65, 17.19], [4.77, 7.45, 17.47], [4.77, 16.5, 17.64], [0.08, 13.28, 17.65], [3.34, 14.29, 17.77], [0.02, 4.67, 17.84], [3.25, 5.56, 18.42], [1.55, 3.07, 18.57], [2.84, 15.89, 18.58], [2.84, 7.36, 18.59], [4.35, 11.65, 18.6], [4.28, 3.03, 18.67], [1.61, 11.63, 18.67], [3.34, 9.12, 18.91], [0.08, 10.01, 19.43], [1.47, 15.28, 19.52], [3.25, 0.34, 19.54], [0.02, 1.39, 19.63], [1.47, 7.28, 19.7], [4.2, 15.07, 20.15], [2.75, 3.87, 20.22], [0.51, 4.92, 20.31], [4.2, 7.06, 20.33], [2.81, 12.34, 20.42], [0.6, 13.22, 20.94], [4.35, 10.72, 21.17], [1.55, 2.23, 21.18], [1.61, 10.7, 21.25], [0.1, 14.98, 21.26], [0.1, 6.46, 21.27], [4.28, 2.2, 21.27], [0.51, 16.78, 21.43], [2.73, 0.57, 21.97], [0.64, 8.05, 22.07], [2.76, 9.12, 22.19], [2.12, 5.87, 22.02], [2.04, 14.94, 22.43], [4.73, 5.73, 22.63], [4.77, 14.77, 22.82], [5.47, 11.53, 22.88], [3.38, 12.52, 22.81], [0.01, 2.86, 23.07], [3.36, 3.78, 23.77], [1.56, 1.28, 23.82], [2.8, 14.03, 23.76], [2.68, 5.46, 23.66], [4.32, 9.89, 23.89], [4.29, 1.2, 23.86], [1.61, 9.84, 23.93], [3.19, 6.95, 24.57], [0.12, 8.21, 24.68], [1.43, 13.3, 24.5], [3.22, 15.38, 24.96], [0.15, 16.68, 24.84], [1.15, 5.2, 24.41], [4.13, 12.92, 25.29], [2.93, 1.92, 25.51], [0.04, 3.0, 25.72], [4.72, 5.58, 26.37], [2.79, 10.33, 25.76], [0.67, 11.54, 26.49], [4.23, 8.73, 26.31], [1.6, 0.31, 26.35], [1.55, 8.66, 26.36], [5.2, 12.99, 26.71], [0.14, 4.21, 27.01], [4.29, 0.31, 26.36], [0.45, 14.59, 26.56], [2.94, 16.0, 27.17], [1.83, 4.65, 26.93], [3.0, 7.13, 26.98], [4.41, 3.19, 28.17], [3.85, 12.87, 28.03], [2.19, 15.31, 46.96], [3.39, 14.37, 45.96], [3.63, 16.21, 45.18], [2.36, 13.72, 44.59], [0.69, 14.39, 43.72], [4.69, 15.17, 42.81], [1.96, 15.17, 42.3], [3.46, 14.41, 41.39], [3.42, 16.09, 40.46], [2.25, 13.66, 40.0], [0.72, 14.41, 39.08], [4.66, 15.16, 38.15], [1.93, 15.15, 37.69], [3.46, 14.41, 36.77], [3.42, 16.09, 35.84], [2.25, 13.66, 35.38], [0.72, 14.41, 34.46], [4.67, 15.14, 33.55], [1.92, 15.13, 33.02], [3.37, 14.35, 32.2], [3.58, 16.16, 31.32], [2.48, 13.79, 30.58], [0.69, 14.38, 29.96], [4.92, 15.38, 28.95], [3.76, 12.87, 46.96], [4.95, 11.93, 45.96], [5.19, 13.77, 45.18], [3.92, 11.28, 44.59], [2.26, 11.95, 43.72], [0.78, 12.73, 42.81], [3.52, 12.73, 42.3], [5.02, 11.97, 41.39], [4.99, 13.65, 40.46], [3.82, 11.22, 40.0], [2.28, 11.97, 39.08], [0.76, 12.72, 38.15], [3.49, 12.71, 37.69], [5.02, 11.97, 36.77], [4.99, 13.65, 35.84], [3.82, 11.22, 35.38], [2.28, 11.97, 34.46], [0.76, 12.71, 33.55], [3.49, 12.69, 33.01], [5.1, 11.96, 32.08], [5.09, 13.73, 31.25], [4.01, 11.36, 30.57], [2.7, 12.22, 29.3], [1.07, 13.01, 28.72], [5.32, 10.43, 46.96], [1.04, 9.49, 45.96], [1.28, 11.33, 45.18], [0.01, 8.84, 44.59], [3.82, 9.51, 43.72], [2.35, 10.28, 42.81], [5.09, 10.29, 42.3], [1.11, 9.53, 41.39], [1.08, 11.21, 40.46], [5.38, 8.78, 40.0], [3.85, 9.53, 39.08], [2.32, 10.28, 38.15], [5.05, 10.27, 37.69], [1.11, 9.53, 36.77], [1.08, 11.21, 35.84], [5.38, 8.78, 35.38], [3.85, 9.53, 34.46], [2.33, 10.26, 33.54], [5.05, 10.27, 32.99], [1.12, 9.64, 32.06], [1.15, 11.28, 31.25], [0.09, 8.88, 30.57], [3.78, 9.54, 29.91], [2.7, 10.43, 28.7], [2.97, 5.55, 46.96], [4.17, 4.6, 45.96], [4.41, 6.45, 45.18], [3.14, 3.96, 44.59], [1.48, 4.63, 43.72], [0.0, 5.4, 42.81], [2.74, 5.4, 42.3], [4.24, 4.64, 41.39], [4.2, 6.33, 40.46], [3.04, 3.9, 40.0], [1.5, 4.65, 39.08], [5.45, 5.39, 38.15], [2.71, 5.39, 37.69], [4.24, 4.64, 36.77], [4.2, 6.33, 35.84], [3.04, 3.9, 35.38], [1.5, 4.65, 34.46], [5.44, 5.39, 33.56], [2.69, 5.39, 33.02], [4.2, 4.58, 32.21], [4.32, 6.4, 31.3], [3.25, 4.03, 30.63], [1.49, 4.54, 30.01], [0.22, 5.5, 28.91], [1.41, 7.99, 46.96], [2.61, 7.05, 45.96], [2.85, 8.89, 45.18], [1.57, 6.4, 44.59], [5.38, 7.07, 43.72], [3.91, 7.84, 42.81], [1.18, 7.84, 42.3], [2.68, 7.08, 41.39], [2.64, 8.77, 40.46], [1.47, 6.34, 40.0], [5.41, 7.09, 39.08], [3.88, 7.84, 38.15], [1.14, 7.83, 37.69], [2.68, 7.08, 36.77], [2.64, 8.77, 35.84], [1.47, 6.34, 35.38], [5.41, 7.09, 34.46], [3.89, 7.83, 33.54], [1.14, 7.83, 33.01], [2.61, 7.1, 32.18], [2.74, 8.86, 31.23], [1.68, 6.46, 30.64], [5.35, 7.02, 29.98], [4.04, 7.89, 28.93], [4.54, 3.11, 46.96], [0.26, 2.16, 45.96], [0.5, 4.01, 45.18], [4.7, 1.52, 44.59], [3.04, 2.19, 43.72], [1.57, 2.96, 42.81], [4.31, 2.96, 42.3], [0.33, 2.2, 41.39], [0.3, 3.89, 40.46], [4.6, 1.45, 40.0], [3.07, 2.21, 39.08], [1.54, 2.95, 38.15], [4.27, 2.95, 37.69], [0.33, 2.2, 36.77], [0.3, 3.89, 35.84], [4.6, 1.45, 35.38], [3.07, 2.21, 34.46], [1.54, 2.96, 33.56], [4.26, 2.94, 33.03], [0.42, 2.16, 32.1], [0.4, 3.99, 31.33], [4.82, 1.62, 30.6], [3.39, 2.41, 29.42], [1.7, 3.06, 28.94], [0.63, 0.67, 46.96], [1.83, 16.81, 45.96], [2.06, 1.57, 45.18], [0.79, 16.16, 44.59], [4.6, 16.83, 43.72], [3.13, 0.52, 42.81], [0.4, 0.52, 42.3], [1.89, 16.85, 41.39], [1.86, 1.45, 40.46], [0.69, 16.1, 40.0], [4.63, 16.85, 39.08], [3.1, 0.51, 38.15], [0.36, 0.51, 37.69], [1.89, 16.85, 36.77], [1.86, 1.45, 35.84], [0.69, 16.1, 35.38], [4.63, 16.85, 34.46], [3.11, 0.5, 33.57], [0.36, 0.5, 33.0], [1.95, 16.94, 32.09], [1.98, 1.52, 31.32], [0.95, 16.2, 30.64], [4.62, 16.86, 30.03], [3.34, 0.56, 28.88]], "relaxed_positions_A": [[1.33, 10.66, 7.07], [1.81, 2.87, 6.8], [0.34, 16.86, 7.4], [4.07, 1.4, 7.3], [0.07, 8.24, 7.6], [3.45, 9.21, 8.13], [1.48, 6.68, 8.26], [2.73, 2.27, 8.09], [2.61, 10.86, 8.22], [4.45, 15.6, 8.37], [4.33, 6.66, 8.36], [1.59, 15.3, 8.31], [3.53, 12.23, 7.71], [0.14, 13.78, 9.04], [1.45, 1.08, 8.83], [3.13, 3.73, 9.04], [0.15, 5.05, 9.14], [1.66, 11.3, 9.72], [4.09, 1.37, 9.92], [2.82, 7.37, 9.78], [0.62, 8.84, 9.58], [4.31, 10.91, 9.98], [2.83, 15.92, 10.02], [0.54, 16.68, 10.74], [4.31, 14.23, 10.75], [1.57, 5.71, 10.77], [1.56, 14.16, 10.79], [0.05, 1.35, 10.92], [0.13, 10.17, 10.86], [4.32, 5.65, 10.86], [0.66, 3.07, 10.76], [2.77, 4.1, 11.61], [0.56, 11.59, 11.93], [2.79, 12.57, 11.83], [2.0, 9.34, 11.85], [2.05, 1.32, 12.01], [4.75, 9.19, 12.08], [4.79, 1.29, 12.53], [0.08, 15.03, 12.46], [3.34, 16.05, 12.59], [0.02, 6.43, 12.66], [3.25, 7.32, 13.23], [1.55, 4.82, 13.39], [2.84, 0.56, 13.39], [2.84, 9.12, 13.4], [4.35, 13.41, 13.41], [4.28, 4.79, 13.48], [1.61, 13.38, 13.49], [3.34, 10.88, 13.73], [0.08, 11.76, 14.24], [1.47, 17.04, 14.33], [3.25, 2.09, 14.36], [0.02, 3.15, 14.44], [1.47, 9.03, 14.51], [4.2, 16.82, 14.97], [2.75, 5.62, 15.04], [0.51, 6.68, 15.12], [4.2, 8.82, 15.15], [2.81, 14.09, 15.23], [0.6, 14.98, 15.75], [4.35, 12.48, 15.99], [1.55, 3.98, 15.99], [1.61, 12.45, 16.06], [0.1, 16.74, 16.08], [0.1, 8.21, 16.08], [4.28, 3.95, 16.09], [0.51, 1.45, 16.24], [2.75, 2.34, 16.82], [0.6, 9.81, 16.89], [2.81, 10.82, 17.02], [2.03, 7.6, 17.02], [2.03, 16.65, 17.19], [4.77, 7.45, 17.47], [4.77, 16.5, 17.64], [0.08, 13.28, 17.65], [3.34, 14.29, 17.77], [0.02, 4.67, 17.84], [3.25, 5.56, 18.42], [1.55, 3.07, 18.57], [2.84, 15.89, 18.58], [2.84, 7.36, 18.59], [4.35, 11.65, 18.6], [4.28, 3.03, 18.67], [1.61, 11.63, 18.67], [3.34, 9.12, 18.91], [0.08, 10.01, 19.43], [1.47, 15.28, 19.52], [3.25, 0.34, 19.54], [0.02, 1.39, 19.63], [1.47, 7.28, 19.7], [4.2, 15.07, 20.15], [2.75, 3.87, 20.22], [0.51, 4.92, 20.31], [4.2, 7.06, 20.33], [2.81, 12.34, 20.42], [0.6, 13.22, 20.94], [4.35, 10.72, 21.17], [1.55, 2.23, 21.18], [1.61, 10.7, 21.25], [0.1, 14.98, 21.26], [0.1, 6.46, 21.27], [4.28, 2.2, 21.27], [0.51, 16.78, 21.43], [2.73, 0.56, 21.97], [0.64, 8.06, 22.05], [2.75, 9.12, 22.18], [2.12, 5.88, 22.04], [2.05, 14.93, 22.44], [4.74, 5.76, 22.65], [4.77, 14.77, 22.82], [5.46, 11.52, 22.88], [3.37, 12.51, 22.84], [0.02, 2.85, 23.05], [3.38, 3.78, 23.75], [1.56, 1.26, 23.82], [2.8, 14.01, 23.78], [2.68, 5.46, 23.67], [4.32, 9.88, 23.89], [4.3, 1.19, 23.87], [1.6, 9.83, 23.93], [3.16, 6.95, 24.59], [0.1, 8.21, 24.68], [1.42, 13.3, 24.51], [3.22, 15.37, 24.97], [0.15, 16.68, 24.83], [1.16, 5.16, 24.41], [4.14, 12.93, 25.31], [2.93, 1.92, 25.49], [0.05, 2.98, 25.74], [4.71, 5.58, 26.38], [2.78, 10.34, 25.74], [0.69, 11.55, 26.51], [4.22, 8.72, 26.31], [1.6, 0.32, 26.34], [1.54, 8.66, 26.35], [5.23, 13.01, 26.7], [0.14, 4.21, 27.01], [4.29, 0.31, 26.35], [0.47, 14.61, 26.58], [2.93, 15.99, 27.15], [1.83, 4.65, 26.96], [2.99, 7.14, 26.97], [4.42, 3.2, 28.19], [3.89, 12.87, 28.04], [2.21, 15.33, 46.97], [3.41, 14.38, 45.97], [3.65, 16.23, 45.19], [2.38, 13.74, 44.6], [0.71, 14.41, 43.72], [4.71, 15.18, 42.81], [1.98, 15.18, 42.31], [3.48, 14.42, 41.39], [3.44, 16.11, 40.47], [2.27, 13.67, 40.0], [0.74, 14.42, 39.08], [4.69, 15.17, 38.16], [1.95, 15.17, 37.69], [3.48, 14.42, 36.77], [3.44, 16.11, 35.85], [2.27, 13.67, 35.38], [0.74, 14.42, 34.46], [4.68, 15.15, 33.57], [1.94, 15.15, 33.03], [3.39, 14.36, 32.2], [3.59, 16.18, 31.34], [2.5, 13.8, 30.6], [0.7, 14.39, 29.96], [4.92, 15.38, 28.96], [3.78, 12.89, 46.97], [4.97, 11.94, 45.97], [5.21, 13.79, 45.19], [3.94, 11.29, 44.6], [2.28, 11.97, 43.72], [0.8, 12.74, 42.81], [3.54, 12.74, 42.31], [5.04, 11.98, 41.39], [5.01, 13.67, 40.47], [3.84, 11.23, 40.0], [2.3, 11.98, 39.08], [0.78, 12.73, 38.16], [3.51, 12.73, 37.69], [5.04, 11.98, 36.77], [5.01, 13.67, 35.85], [3.84, 11.23, 35.38], [2.3, 11.98, 34.46], [0.77, 12.72, 33.56], [3.5, 12.7, 33.02], [5.11, 11.96, 32.08], [5.11, 13.74, 31.26], [4.03, 11.36, 30.58], [2.72, 12.23, 29.3], [1.11, 13.03, 28.72], [5.34, 10.45, 46.97], [1.06, 9.5, 45.97], [1.3, 11.35, 45.19], [0.03, 8.85, 44.6], [3.84, 9.53, 43.72], [2.37, 10.3, 42.81], [5.11, 10.3, 42.31], [1.13, 9.54, 41.39], [1.1, 11.23, 40.47], [5.4, 8.79, 40.0], [3.87, 9.54, 39.08], [2.34, 10.29, 38.16], [5.07, 10.29, 37.69], [1.13, 9.54, 36.77], [1.1, 11.23, 35.85], [5.4, 8.79, 35.38], [3.87, 9.54, 34.46], [2.34, 10.27, 33.56], [5.06, 10.28, 32.99], [1.14, 9.65, 32.06], [1.18, 11.29, 31.26], [0.1, 8.9, 30.59], [3.8, 9.54, 29.91], [2.71, 10.45, 28.71], [2.99, 5.56, 46.97], [4.19, 4.62, 45.97], [4.43, 6.47, 45.19], [3.16, 3.97, 44.6], [1.5, 4.64, 43.72], [0.02, 5.42, 42.81], [2.76, 5.42, 42.31], [4.26, 4.66, 41.39], [4.23, 6.34, 40.47], [3.06, 3.91, 40.0], [1.52, 4.66, 39.08], [5.47, 5.41, 38.16], [2.73, 5.4, 37.69], [4.26, 4.66, 36.77], [4.23, 6.34, 35.85], [3.06, 3.91, 35.38], [1.52, 4.66, 34.46], [5.45, 5.4, 33.57], [2.71, 5.4, 33.03], [4.22, 4.6, 32.21], [4.34, 6.41, 31.31], [3.25, 4.04, 30.65], [1.5, 4.56, 30.0], [0.24, 5.51, 28.92], [1.43, 8.01, 46.97], [2.63, 7.06, 45.97], [2.87, 8.91, 45.19], [1.59, 6.41, 44.6], [5.41, 7.09, 43.72], [3.93, 7.86, 42.81], [1.2, 7.86, 42.31], [2.7, 7.1, 41.39], [2.66, 8.79, 40.47], [1.49, 6.35, 40.0], [5.43, 7.1, 39.08], [3.9, 7.85, 38.16], [1.16, 7.85, 37.69], [2.7, 7.1, 36.77], [2.66, 8.79, 35.85], [1.49, 6.35, 35.38], [5.43, 7.1, 34.46], [3.9, 7.84, 33.56], [1.15, 7.84, 33.02], [2.63, 7.11, 32.18], [2.76, 8.87, 31.24], [1.69, 6.47, 30.66], [5.37, 7.04, 29.99], [4.05, 7.89, 28.94], [4.56, 3.12, 46.97], [0.28, 2.18, 45.97], [0.52, 4.03, 45.19], [4.72, 1.53, 44.6], [3.06, 2.2, 43.72], [1.59, 2.98, 42.81], [4.33, 2.98, 42.31], [0.35, 2.22, 41.39], [0.32, 3.9, 40.47], [4.62, 1.47, 40.0], [3.09, 2.22, 39.08], [1.56, 2.97, 38.16], [4.29, 2.96, 37.69], [0.35, 2.22, 36.77], [0.32, 3.9, 35.85], [4.62, 1.47, 35.38], [3.09, 2.22, 34.46], [1.55, 2.97, 33.57], [4.28, 2.95, 33.04], [0.43, 2.17, 32.1], [0.42, 4.0, 31.33], [4.83, 1.63, 30.62], [3.4, 2.42, 29.43], [1.7, 3.05, 28.97], [0.65, 0.68, 46.97], [1.85, 16.82, 45.97], [2.08, 1.58, 45.19], [0.81, 16.18, 44.6], [4.62, 16.85, 43.72], [3.15, 0.54, 42.81], [0.42, 0.54, 42.31], [1.91, 16.86, 41.39], [1.88, 1.46, 40.47], [0.71, 16.11, 40.0], [4.65, 16.86, 39.08], [3.12, 0.53, 38.16], [0.38, 0.52, 37.69], [1.91, 16.86, 36.77], [1.88, 1.46, 35.85], [0.71, 16.11, 35.38], [4.65, 16.86, 34.46], [3.12, 0.51, 33.59], [0.38, 0.51, 33.02], [1.97, 16.95, 32.1], [1.99, 1.54, 31.33], [0.96, 16.22, 30.65], [4.63, 16.87, 30.02], [3.35, 0.57, 28.9]], "largest_force_eV_per_A": 0.114}, "notes_on_the_results": {"warnings": ["Bi₂MoO₆'s bare levels, and so the dipole, are those of its partly filled plane, and may be far from a real surface's. So may the line-up, where the crystals hardly bond.", "The joined cell has rearranged, moving an atom of O in Bi₂MoO₆ by 2.1 Å, and another search could end elsewhere."]}, "run_times": ["structure search with the learned potential PET-MAD and D3 (312 atoms): 1,600 s on 16 vCPUs (AMD EPYC).", "r²SCAN+rVV10 potentials and edges of a bulk crystal in our DFT code, 2 runs (6 to 36 atoms): 4 to 11 s each on 16 vCPUs (AMD EPYC).", "HSE06 band edges of a bulk crystal in our DFT code (36 atoms): 47 s on 60 vCPUs (AMD EPYC).", "HSE06 band edges of a bulk crystal in our DFT code (6 atoms): 6 s on 16 vCPUs (AMD EPYC).", "r²SCAN+rVV10 relaxation of a slab in our DFT code, 2 runs (312 atoms): 1,172 to 2,042 s each on 60 vCPUs (AMD EPYC, Intel Xeon).", "r²SCAN+rVV10 single point of a slab in our DFT code, 2 runs (312 atoms): 209 to 251 s each on 60 vCPUs (AMD EPYC).", "r²SCAN+rVV10 relaxation of a slab in our DFT code, 3 runs (144 to 168 atoms): 249 to 281 s each on 16 vCPUs (AMD EPYC).", "r²SCAN+rVV10 single point of a slab in our DFT code, 3 runs (144 to 168 atoms): 103 to 152 s each on 16 vCPUs (AMD EPYC)."]}